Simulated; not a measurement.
{"subject": "Segregation of O to the Σ9 (111)/(-1-15)[1-10] asymmetric tilt boundary of Cu (fcc)", "series": ["Guests at the Σ9 (111)/(-1-15)[1-10] asymmetric tilt boundary of Cu (fcc), in which the guest changes", "O at the grain boundaries of Cu (fcc), in which the boundary changes", "O at the Σ9 (111)/(-1-15)[1-10] asymmetric tilt boundary of fcc metals, in which the host changes"], "method": "Plane-wave PAW r²SCAN, at a cutoff of 540 eV, with no spin–orbit coupling, zero-point energy or entropy. The periodic cell has 216 sites and one guest for every 1.00 nm² of the boundary, 7.6 Å from its images. Its size is fixed, and its second boundary, whose atoms are held, is 13.3 Å away. The learned potential PET-MAD proposed forms at the boundary from 90 starts. r²SCAN relaxed 7 of those forms, mostly the likeliest to be lowest. The perfect crystal, in a cell of 108 sites, was searched likewise. The starts had the guest both on sites and in holes, and an atom that it replaces goes to the perfect crystal. A guest beside a vacancy wasn't tried, and a large one may lie lower there. Relaxations ran to 0.015 eV/Å, looser than the program's default, on 3 k-points with a Gaussian smearing of 0.25 eV. Each energy is a single point on 24 k-points, at a smearing of 0.15 eV, with a search for lower electronic states, extrapolated to no smearing. In those the program solves a few k-points and interpolates to the rest, which isn't its default, and the search's trials take a coarser mesh. The other cells' meshes are about as dense. The other methods are such single points on r²SCAN's lowest structures, scaled to their own volume of Cu: PBEsol (510 eV, lengths × 0.9964) and RPBE (510 eV, lengths × 1.0269). Neighbours are an element's atoms up to 1.25 times as far as its nearest. A segregation energy is a form's energy less that of the guest's lowest form in the perfect crystal, so a negative one means that the boundary binds it. Whether the guest would dissolve or precipitate isn't tested.", "known_errors": "In our tests on 14 cases in metals, twice the area moved the lowest segregation energy by 0.04 eV on average (6% of the mean size, and at most 0.20 eV), and the change in the work of separation by 0.05 eV on average (5% of the mean size, and at most 0.39 eV). Harder searches on other potentials found a form over 0.05 eV lower, in the bulk or at the boundary, in none of 40 random cases, and on the faces in 1 of 40.", "lab_check": "This sort missed its lab check, of segregation energies in metals. Differences between guests' enthalpies in one metal were off by 0.43 eV, or 139% of their measured size. The median of three of our higher-energy boundaries stood for a polycrystal. Ours is the lowest site's energy at 0 K, while a measurement is made hot, and averages over many sites.", "clean_boundary": {"method": "r²SCAN", "crystal": "fcc", "sigma": 9, "disorientation_deg": 38.94, "energy_J_m2": 0.731, "excess_volume_A": 0.14, "work_of_separation_J_m2": 2.71, "roomiest_hole_radius_A": 1.91, "roomiest_hole_radius_in_the_bulk_A": 1.79, "repeat_in_coincidence_cells": 2, "found_by": "A search of 11,649 trials on interatomic potentials, ranked by the learned PET-MAD, varied the grains' slide, the boundary's number of atoms and its repeat, at the crystal's composition. r²SCAN relaxed the lowest candidates, and this is the lowest of those that ended soundly, or the simplest that ties with it. Another form lies within 3% of its energy. A candidate whose thin grains transformed to their middles fell lower, so this form is metastable in this cell."}, "in_the_perfect_crystal": [{"form": "interstitial", "r²SCAN": {"nearest_site_of_the_clean_cell_A": 1.79, "guest_to_neighbours_A": {"Cu": [1.96, 1.96, 1.96, 1.96, 1.97, 1.97]}, "guest_Voronoi_volume_A3": 7.6, "largest_move_of_the_host_A": 0.18, "guest_Bader_charge_e": -1.17}}, {"form": "in place of Cu", "r²SCAN": {"site_without_the_guest": {"neighbours": "12 Cu at a mean 2.53 Å", "Voronoi_volume_A3": 11.4}, "guest_off_that_site_A": 0.98, "guest_to_neighbours_A": {"Cu": [2.0, 2.0, 2.0, 2.01]}, "guest_Voronoi_volume_A3": 10.8, "largest_move_of_the_host_A": 0.07, "guest_Bader_charge_e": -1.06, "above_the_lowest_eV": 0.28}}], "at_the_boundary": [{"form": "interstitial, 0.4 Å from the plane", "such_places_per_nm2": 3.01, "r²SCAN": {"nearest_site_of_the_clean_cell_A": 1.51, "guest_to_neighbours_A": {"Cu": [1.94, 1.99, 1.99, 2.0, 2.01]}, "guest_Voronoi_volume_A3": 9.1, "largest_move_of_the_host_A": 0.43, "guest_Bader_charge_e": -1.12, "segregation_energy_eV": -0.83}}, {"form": "interstitial, 0.2 Å from the plane", "such_places_per_nm2": 3.01, "r²SCAN": {"nearest_site_of_the_clean_cell_A": 1.52, "guest_to_neighbours_A": {"Cu": [1.92, 1.94, 1.95, 2.02, 2.11]}, "guest_Voronoi_volume_A3": 9.4, "largest_move_of_the_host_A": 0.4, "guest_Bader_charge_e": -1.11, "segregation_energy_eV": -0.78}}, {"form": "interstitial, on the plane", "such_places_per_nm2": 3.01, "r²SCAN": {"nearest_site_of_the_clean_cell_A": 1.39, "guest_to_neighbours_A": {"Cu": [1.95, 1.98, 1.98, 2.0, 2.0]}, "guest_Voronoi_volume_A3": 9.1, "largest_move_of_the_host_A": 0.56, "guest_Bader_charge_e": -1.12, "segregation_energy_eV": -0.78}}, {"form": "interstitial, 2.1 Å from the plane", "such_places_per_nm2": 3.01, "r²SCAN": {"nearest_site_of_the_clean_cell_A": 1.65, "guest_to_neighbours_A": {"Cu": [1.96, 1.98, 2.04, 2.04, 2.17, 2.2]}, "guest_Voronoi_volume_A3": 8.9, "largest_move_of_the_host_A": 0.48, "guest_Bader_charge_e": -1.13, "segregation_energy_eV": -0.78}}, {"form": "interstitial, on the plane", "such_places_per_nm2": 3.01, "r²SCAN": {"nearest_site_of_the_clean_cell_A": 1.56, "guest_to_neighbours_A": {"Cu": [1.94, 1.94, 1.95, 2.04, 2.08]}, "guest_Voronoi_volume_A3": 9.3, "largest_move_of_the_host_A": 0.49, "guest_Bader_charge_e": -1.11, "segregation_energy_eV": -0.77}}, {"form": "interstitial, 0.2 Å from the plane", "such_places_per_nm2": 3.01, "r²SCAN": {"nearest_site_of_the_clean_cell_A": 1.55, "guest_to_neighbours_A": {"Cu": [1.94, 1.97, 2.04, 2.05, 2.12, 2.14]}, "guest_Voronoi_volume_A3": 8.8, "largest_move_of_the_host_A": 0.4, "guest_Bader_charge_e": -1.13, "segregation_energy_eV": -0.76}}], "lowest_form": {"segregation_energy_eV": {"r²SCAN": -0.83, "PBEsol": -0.85, "RPBE": -0.72}, "agreement": "The methods agree on the sign. In r²SCAN, PBEsol and RPBE the boundary binds the guest. They span 0.13 eV, or 15% of the largest."}, "cohesion": {"method": "The cell is parted at the weakest cut that was found for the clean boundary (others may be as weak) by 13 Å of vacuum, with a dipole correction, and relaxed. The change in the work of separation is the guest's energy on the faces less that in its lowest form at the boundary (Rice and Wang's measure), so a positive one strengthens it and a negative one embrittles it. This is ideal brittle parting, with no plasticity, and it matters only as far as the guest gathers there. r²SCAN relaxed 3 of the potential's forms on the faces.", "lab_check": "This sort passed its lab check, of the sign of a guest's effect on cohesion in metals. Most of those measurements are loose, and the size of the change is unchecked.", "with_the_guest_in_its_lowest_form_on_or_just_under_either_face": {"form": "added, 0.6 Å beyond the outermost plane of a face", "r²SCAN": {"guest_to_neighbours_A": {"Cu": [1.96, 1.96, 1.99, 1.99]}, "largest_move_of_the_host_A": 0.09, "guest_Bader_charge_e": -1.09, "change_in_work_function_eV": 0.14, "segregation_energy_eV": -2.32}, "change_in_work_of_separation_eV_per_guest": {"r²SCAN": -1.49, "PBEsol": -1.58, "RPBE": -1.38}, "at_this_coverage": {"r²SCAN": {"J_m2": -0.24, "percent_of_the_clean_work": -8.8}}, "agreement": "The methods agree on the sign. In r²SCAN, PBEsol and RPBE it lowers the work of separation of the boundary. They span 0.20 eV, or 13% of the largest."}, "with_the_guest_left_where_that_cut_finds_it": {"form": "added, in the outermost plane of a face", "r²SCAN": {"guest_to_neighbours_A": {"Cu": [1.94, 1.94, 2.01, 2.01]}, "largest_move_of_the_host_A": 0.13, "guest_Bader_charge_e": -1.09, "change_in_work_function_eV": 0.06, "segregation_energy_eV": -2.06}, "change_in_work_of_separation_eV_per_guest": {"r²SCAN": -1.23, "PBEsol": -1.32, "RPBE": -1.15}, "at_this_coverage": {"r²SCAN": {"J_m2": -0.2, "percent_of_the_clean_work": -7.3}}, "agreement": "The methods agree on the sign. In r²SCAN, PBEsol and RPBE it lowers the work of this parting, which isn't the easiest. They span 0.17 eV, or 13% of the largest."}}, "structure": {"about": "The lowest form at the boundary, relaxed in r²SCAN, in Å, from the guest outwards. The boundary is normal to z.", "cell": [[7.585, 0.0, 0.0], [0.0, 13.138, 0.0], [0.0, 6.147, 25.054]], "atoms": "O 0.00 0.00 0.00; Cu 0.01 -0.08 -1.94; Cu -1.34 -1.42 0.35; Cu 1.35 -1.42 0.35; Cu -1.31 1.09 1.05; Cu 1.32 1.09 1.06; Cu 0.00 -0.65 2.50; Cu 0.00 2.93 -0.05; Cu -2.55 -0.07 -1.65; Cu 2.56 -0.07 -1.65; Cu -1.26 2.14 -1.99; Cu 1.28 2.14 -2.00; Cu -1.27 -2.28 -1.95; Cu 1.29 -2.28 -1.95; Cu 0.01 -3.00 1.84; Cu -2.54 -0.63 2.43; Cu 2.55 -0.62 2.43; Cu 0.00 1.74 3.15; Cu -2.52 2.91 -0.05; Cu 2.52 2.91 -0.05; Cu -3.79 1.00 0.87; Cu -3.79 -1.37 0.31; Cu -1.26 -3.90 -0.01; Cu 1.27 -3.89 -0.01; Cu -1.27 3.47 1.95; Cu 1.27 3.47 1.95; Cu -1.28 0.65 -3.93; Cu 1.29 0.65 -3.93; Cu 0.01 -1.53 -3.98; Cu -2.53 -3.00 1.84; Cu 2.54 -3.00 1.84; Cu 2.54 1.73 3.12; Cu -2.54 1.73 3.12; Cu -1.27 -2.34 3.85; Cu 1.27 -2.34 3.85; Cu 1.27 0.07 4.51; Cu -1.27 0.07 4.51; Cu -3.78 2.11 -1.96; Cu -3.78 -2.26 -1.93; Cu 0.01 4.39 -2.00; Cu 0.01 -4.44 -2.01; Cu -2.52 -1.51 -3.94; Cu 2.53 -1.51 -3.94; Cu 0.00 2.87 -4.01; Cu -1.26 5.09 0.09; Cu 1.27 5.09 0.09; Cu -3.79 -3.89 -0.01; Cu -2.52 4.39 -2.00; Cu 2.54 4.39 -2.00; Cu -3.79 0.64 -3.89; Cu 3.79 3.46 1.94; Cu -2.52 -4.45 -2.01; Cu 2.54 -4.44 -2.01; Cu -2.53 2.87 -4.01; Cu 2.54 2.87 -4.01; Cu -1.26 -3.72 -4.03; Cu 1.27 -3.72 -4.03; Cu -1.26 -4.88 2.84; Cu 1.27 -4.88 2.84; Cu 0.00 4.26 3.92; Cu -1.27 2.52 5.16; Cu 1.26 2.52 5.16; Cu -3.79 -2.34 3.85; Cu 3.79 0.07 4.51; Cu 0.01 -5.92 0.62; Cu 0.00 -1.60 5.89; Cu 0.00 1.38 -6.01; Cu 1.27 -0.80 -6.02; Cu -1.27 -0.80 -6.02; Cu -2.53 4.25 3.91; Cu 2.53 4.25 3.91; Cu -3.79 5.08 0.09; Cu -1.26 5.87 2.40; Cu -2.53 -5.92 0.62; Cu 1.27 5.87 2.40; Cu 0.00 -4.12 4.99; Cu 2.54 -5.93 0.62; Cu 0.00 0.83 6.53; Cu -1.26 5.08 -4.02; Cu 1.27 5.08 -4.02; Cu 2.53 -1.61 5.89; Cu -2.53 -1.61 5.89; Cu -3.79 -3.70 -4.02; Cu 2.53 1.39 -6.00; Cu -2.53 1.39 -6.00; Cu 0.00 -2.99 -6.05; Cu -3.79 -4.88 2.83; Cu 3.79 2.51 5.15; Cu -1.26 -6.55 -1.82; Cu 1.27 -6.55 -1.82; Cu 2.53 -4.13 4.99; Cu -2.53 -4.13 4.99; Cu 2.52 0.83 6.53; Cu -2.53 0.83 6.53; Cu 0.00 -5.92 -3.99; Cu 3.79 -0.79 -5.99; Cu -1.27 3.60 -6.05; Cu 1.26 3.60 -6.05; Cu 2.53 -2.98 -6.04; Cu -2.53 -2.98 -6.04; Cu -3.79 5.86 2.39; Cu -3.79 5.08 -4.02; Cu -2.52 -5.91 -3.99; Cu 2.53 -5.91 -3.99; Cu -3.78 -6.55 -1.82; Cu -0.01 3.24 7.17; Cu -1.27 5.00 5.96; Cu 1.27 5.00 5.96; Cu 1.26 -3.38 7.03; Cu -1.27 -3.38 7.03; Cu 0.00 6.65 4.43; Cu 3.79 3.60 -6.05; Cu 0.00 -0.06 -8.07; Cu 1.26 -5.18 -6.07; Cu -1.26 -5.18 -6.07; Cu 1.26 -0.81 7.94; Cu -1.27 -0.81 7.94; Cu 2.52 3.23 7.17; Cu -2.54 3.23 7.17; Cu -2.53 6.65 4.43; Cu 2.53 6.65 4.43; Cu 1.26 2.12 -8.06; Cu -1.27 2.12 -8.06; Cu -2.53 -0.06 -8.06; Cu 2.53 -0.06 -8.06; Cu 1.26 -2.26 -8.07; Cu -1.27 -2.26 -8.07; Cu 3.79 5.00 5.97; Cu 3.79 -3.38 7.03; Cu 3.79 -5.17 -6.06; Cu 1.26 1.53 8.61; Cu -1.27 1.53 8.61; Cu 3.79 -0.81 7.94; Cu 3.79 2.12 -8.06; Cu 0.00 4.32 -8.11; Cu 3.79 -2.26 -8.06; Cu 0.00 -4.45 -8.13; Cu -0.01 -2.60 8.98; Cu 3.78 1.53 8.60; Cu 2.53 4.32 -8.11; Cu -2.53 4.32 -8.11; Cu 0.00 -7.35 -6.09; Cu 2.52 -4.44 -8.13; Cu -2.53 -4.44 -8.13; Cu 2.52 -2.60 8.98; Cu -2.53 -2.60 8.98; Cu -2.53 -7.34 -6.09; Cu 2.53 -7.34 -6.09; Cu 1.26 7.36 6.51; Cu -1.27 7.36 6.51; Cu -0.01 5.76 8.10; Cu 1.25 3.92 9.15; Cu -1.28 3.92 9.15; Cu -0.01 -0.08 10.15; Cu -0.01 -1.54 -10.08; Cu 1.26 0.67 -10.13; Cu -1.27 0.67 -10.13; Cu 2.52 5.76 8.10; Cu -2.53 5.76 8.10; Cu 2.52 -0.08 10.15; Cu -2.54 -0.08 10.15; Cu 2.52 -1.54 -10.08; Cu -2.54 -1.54 -10.08; Cu -0.01 2.82 -10.12; Cu 3.79 7.36 6.51; Cu 1.26 -6.61 -8.17; Cu -1.27 -6.61 -8.17; Cu 3.78 3.92 9.15; Cu 2.52 2.83 -10.12; Cu -2.54 2.83 -10.12; Cu 3.79 0.67 -10.13; Cu -0.01 2.30 10.64; Cu 1.26 -3.73 -10.17; Cu -1.27 -3.73 -10.17; Cu 2.52 2.30 10.64; Cu 3.79 -6.61 -8.17; Cu -2.54 2.30 10.64; Cu 1.25 -2.03 10.96; Cu -1.27 -2.03 10.96; Cu 3.79 -3.73 -10.17; Cu 3.78 -2.03 10.96; Cu -0.01 8.14 8.54; Cu -0.01 -5.86 -10.29; Cu -0.01 4.80 10.98; Cu 2.52 8.14 8.54; Cu -2.54 8.14 8.54; Cu 2.52 -5.86 -10.29; Cu -2.53 -5.86 -10.29; Cu 1.25 -0.83 -12.08; Cu -1.27 -0.83 -12.08; Cu 2.52 4.80 10.98; Cu -2.54 4.80 10.98; Cu -0.01 1.29 -12.30; Cu 1.25 6.81 10.32; Cu -1.27 6.81 10.32; Cu -0.01 -3.01 -12.17; Cu 1.25 0.94 12.45; Cu -1.27 0.94 12.45; Cu 2.52 1.29 -12.30; Cu -2.54 1.29 -12.30; Cu 3.78 -0.83 -12.08; Cu 1.25 3.50 -12.13; Cu -1.27 3.50 -12.13; Cu 2.52 -3.01 -12.17; Cu -2.54 -3.01 -12.17; Cu 3.78 6.81 10.32; Cu 1.26 -8.09 -10.16; Cu -1.27 -8.09 -10.16; Cu 3.78 0.94 12.45; Cu 3.78 3.50 -12.13; Cu 3.79 -8.09 -10.16; Cu -0.01 8.94 10.85; Cu -0.01 -7.36 -12.19; Cu 2.52 8.94 10.85; Cu -2.54 8.94 10.85; Cu 2.52 -7.36 -12.19; Cu -2.54 -7.36 -12.19"}, "run_times": ["relaxations with the learned potential PET-MAD, which propose the guest's sites, 4 runs (108 to 216 atoms): 90 to 818 s each on 16 vCPUs (AMD EPYC, Intel Xeon).", "r²SCAN relaxation, 4 runs (108 to 109 atoms): 102 to 119 s each on 8 vCPUs (AMD EPYC).", "r²SCAN single point, with a search for lower electronic states, in the DFT code, 3 runs (108 to 109 atoms): 39 to 44 s each on one H200.", "PBEsol stresses of the perfect crystal, for its lattice, in the DFT code (1 atoms): 4 s on 16 vCPUs (AMD EPYC).", "PBEsol single point, with a search for lower electronic states, in the DFT code, 2 runs (108 to 109 atoms): 24 to 27 s each on one H200.", "RPBE stresses of the perfect crystal, for its lattice, in the DFT code (1 atoms): 5 s on 16 vCPUs (AMD EPYC).", "RPBE single point, with a search for lower electronic states, in the DFT code, 2 runs (108 to 109 atoms): 30 s each on one H200.", "r²SCAN relaxation, 12 runs (216 to 217 atoms): 212 to 472 s each on 16 vCPUs (AMD EPYC, Intel Xeon).", "r²SCAN single point, with a search for lower electronic states, in the DFT code, 7 runs (216 to 217 atoms): 672 to 1,912 s each on 32 vCPUs (AMD EPYC, AMD EPYC 9755, Intel Xeon).", "PBEsol single point, with a search for lower electronic states, in the DFT code, 5 runs (216 to 217 atoms): 39 to 52 s each on one H100.", "RPBE single point, with a search for lower electronic states, in the DFT code, 5 runs (216 to 217 atoms): 37 to 63 s each on one H100.", "r²SCAN relaxation (216 atoms): 444 s on 32 vCPUs (AMD EPYC 9755).", "r²SCAN relaxation, 4 runs (216 to 217 atoms): 19 to 32 s each on one H100.", "r²SCAN single point, with a search for lower electronic states, in the DFT code, 3 runs (216 to 217 atoms): 108 to 143 s each on one H100."]}